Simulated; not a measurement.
{"formula": "Fr4RbBr4", "space_group": "I4/m", "property": "magnetic ground state among collinear orders", "method": {"name": "r²SCAN+rVV10", "program": "dft", "known_error": "On oxides and halides that come out as metals without a U in our tests, it told rightly whether a magnet has a net moment or is an antiferromagnet in 25 of 44, and gave moments to 32 of 38 that have no magnetic order."}, "notes": ["The values with spin–orbit coupling rest on a further run, with no atom moved and the spins started along c. All the others leave it out.", "The polarisation is averaged over about 0.1 eV.", "Nearly all the compounds of Fr from which the hull is built are copies of like elements' compounds, so a missing competing phase is likelier than usual.", "Without a U, r²SCAN+rVV10 can turn an insulating oxide or halide with moments into a metal."], "caution": "Some of these results are doubtful; see the notes after them.", "structure": {"cell": {"a": 11.413, "c": 7.387}, "sites": [["Fr", "8h", 0.2048, 0.4061, 0], ["Rb", "2a", 0, 0, 0], ["Br", "8h", 0.0941, 0.7126, 0]], "relaxed_in": "r²SCAN+rVV10", "starting_structure": "a guess, made by putting other elements into another crystal's structure, with its cell estimated from like compounds, by learned potentials and a fit to DFT's volumes"}, "values": {"magnetic_order": "ferromagnetic", "kind_of_order_is_decided_in_this_method": false, "net_moment_μB_per_formula_unit": 0.84, "magnetisation_T": 0.02, "spin_polarisation_at_fermi_level_percent": 56, "with_spin_orbit": {"net_spin_moment_μB_per_formula_unit": 0.95}, "without_it_on_the_same_k_points": {"net_spin_moment_μB_per_formula_unit": 0.0}, "list_of_orders": [{"order": "parallel spins", "energy_meV_per_magnetic_atom": 0}, {"order": "no moments", "energy_meV_per_magnetic_atom": 20}]}, "ground_state": {"method": "r²SCAN+rVV10", "program": "dft", "energy_above_hull_meV_per_atom": 71}, "notes_on_the_results": {"notes": ["By their coarse meshes of k-points, the list's energies can be several meV off.", "The magnetic order is undecided, since no order with opposed spins was tried. The values are for parallel spins. The moment lies between the atoms. DFT often gives a metal weak moments that the real one lacks, so this one's may not be real.", "This is the lowest state found from two collinear starts. The list's distances and energies, per Fr or Rb atom, are from rougher runs with fewer k-points, on the structure relaxed from parallel spins. With the two compared states relaxed and with the full k-points, the best other state lies 21 meV per Fr or Rb atom higher. Most of the moment lies outside the spheres of the atoms that count as magnetic, so these energies aren't couplings between those atoms' spins.", "It isn't a half-metal: the majority spin has a gap of 0.75 eV, but the Fermi level lies 0.05 eV below it.", "Its states at the Fermi level have no value with spin–orbit coupling, since the ground state and the further runs with it and without it don't all have the same net moment, which may or may not be the coupling's doing."]}}